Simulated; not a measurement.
{"title": "Ordered monolayers of R–Si(OH)₃ (R = octyl) on α-cristobalite SiO₂(101) with 4.9 single silanols per nm²", "method": "Plane-wave PAW DFT in VASP 6.6.1, at 0 K with no vibrations. rev-vdW-DF2 relaxed the structures, and r²SCAN+rVV10, optB88-vdW and BEEF-vdW are single points on those. The three vdW-DFs use VASP's recommended PAW datasets at 500 eV, and r²SCAN+rVV10 harder ones at 600 eV. The single points have real-space projectors, a dipole correction and on a metal a finer mesh of k-points than the relaxations. Smearing is Gaussian, of 0.15 eV on a metal and otherwise 0.03, and energies are extrapolated to none. At each density, rigid molecules with extended chains were packed from random starts, the learned potential PET-MAD-S with D3 relaxed and varied the best of those, and DFT relaxed the lowest few. The free molecule is the lowest of up to four conformers, with its chain extended.", "known_errors": "This kind of calculation missed our marks against measured monolayers, each of which was compared at its measured density, or else at the one with the lowest energy per molecule. For 33 layers the change of work function was off by 0.5 to 0.6 eV (69 to 87%, by the functional), mostly too negative, which is about as poor as guessing one value. Only 8 of those were measured from a clean face, and there rev-vdW-DF2 was off by 0.4 eV (56%). The tilts of 22 were off by 23° (109%), mostly too large. The thicknesses of 13 were off by 18%, and the densities of 18 by 19%, both mostly too small. The energies are unchecked. A second, harder search of 55 random layers found a packing over 0.1 eV lower for 3 of them, by up to 0.3 eV (16%). It moved their changes of work function, which depend strongly on the packing, by about 0.14 eV (12%) on average, and by up to 1.6 eV. Finer k-points moved 16 layers' energies by at most 0.02 eV (0.3% on average). The layer is a perfect crystal with at most three molecules in its cell, on a flat face. So small a cell can space the heads unevenly, which overstates a layer's crowding. A real layer has disordered chains, domains and pinholes, and may rebuild the face, as thiolates do on Cu, Ag and Au by binding adatoms. The search started from the stated form of the head, with acidic protons free to move, so another form may be lower. No barrier to forming the layer, or to its falling apart, was calculated. The energies leave out the entropy that a gas loses on binding, and any solvent, so they don't by themselves say which density forms. Its silanols aren't condensed with each other, as a real silane layer's partly are.", "face": {"name": "α-cristobalite SiO₂(101) with 4.9 single silanols per nm²", "made": "The slab was cut from the bulk crystal, with two sheets of tetrahedra. Its lowest layers are held at the bulk's places, and their cut bonds are capped with H. Its top was annealed with the learned potential PET-MAD-S 1.6, and r²SCAN+rVV10 then chose among several forms. It keeps the lattice constants of r²SCAN+rVV10, and was relaxed again in each layer's own cell."}, "molecule": {"formula": "C₈H₂₀O₃Si", "smiles": "O[Si](O)(O)CCCCCCCC", "R": "octyl"}, "equation": "O–H* + R–Si(OH)₃ → O–Si(OH)₂R* + H₂O", "notation": "* marks what is on the face, and a negative energy is downhill from the clean face and the gas. A tilt is from the face's normal, and the thickness runs from the clean face's highest atom to each molecule's highest, both other than H, and is averaged over the cell's molecules. The change of work function is that of the vacuum level over the face, against that under the slab. It leaves out band bending.", "layers": [{"molecules_per_nm²": 4.9, "area_per_molecule_Å²": 20.4, "molecules_in_the_cell": 2, "k_points": "4×2", "energy_of_the_equation_per_molecule_eV": {"rev-vdW-DF2": -1.26, "r²SCAN+rVV10": -1.29, "optB88-vdW": -1.63, "BEEF-vdW": -1.05}, "energy_per_area_in_rev-vdW-DF2_eV_per_nm²": -6.2, "change_of_work_function_eV": {"rev-vdW-DF2": -0.2, "r²SCAN+rVV10": -0.17, "optB88-vdW": -0.2, "BEEF-vdW": -0.21}, "tilt_of_each_tail_degrees": [11, 8], "thickness_Å": 11.7, "gauche_bonds_within_the_cell's_tails": 0, "each_molecule's_bonds_to_the_face_Å": ["Si–O 1.69", "Si–O 1.68"], "packings_relaxed_with_the_potential": 80, "DFT's_other_packings_above_it_eV_per_molecule": [0.04, 0.06]}, {"molecules_per_nm²": 2.45, "area_per_molecule_Å²": 40.8, "molecules_in_the_cell": 1, "k_points": "4×2", "energy_of_the_equation_per_molecule_eV": {"rev-vdW-DF2": -1.37, "r²SCAN+rVV10": -1.38, "optB88-vdW": -1.71, "BEEF-vdW": -1.19}, "energy_per_area_in_rev-vdW-DF2_eV_per_nm²": -3.4, "change_of_work_function_eV": {"rev-vdW-DF2": -0.03, "r²SCAN+rVV10": -0.01, "optB88-vdW": -0.03, "BEEF-vdW": -0.04}, "tilt_of_each_tail_degrees": [63], "thickness_Å": 6.2, "gauche_bonds_within_the_cell's_tails": 0, "each_molecule's_bonds_to_the_face_Å": ["Si–O 1.66"], "packings_relaxed_with_the_potential": 77, "DFT's_other_packings_above_it_eV_per_molecule": [0.07, 0.13]}], "between_the_densities": {"molecules_per_nm²_with_the_lowest_energy_per_molecule": {"rev-vdW-DF2": 2.45, "r²SCAN+rVV10": 2.45, "optB88-vdW": 2.45, "BEEF-vdW": 2.45}, "one_density_is_within_0.05_eV_of_the_lowest_in_every_method": true, "energy_of_each_added_molecule_eV": {"from 2.45 to 4.90 per nm²": {"rev-vdW-DF2": -1.2, "r²SCAN+rVV10": -1.2, "optB88-vdW": -1.5, "BEEF-vdW": -0.9}}, "note": "An added molecule's energy is a small difference between two layers, which magnifies their errors several times."}, "structure_of_one_layer": {"molecules_per_nm²": 4.9, "cell_Å": [[3.727, -3.173, 0.0], [5.402, 6.346, 0.0], [0.0, 0.0, 42.0]], "atoms_Å": ["O 5.86 1.10 2.33 held", "Si 6.59 2.54 2.35 held", "H 7.08 2.81 1.00 held", "O 5.54 3.69 2.77 held", "Si 2.25 0.29 2.84 held", "H 1.73 0.18 1.47 held", "O 3.73 -0.36 2.90 held", "O 2.38 1.84 3.29 held", "Si 5.23 0.02 3.35 held", "O 7.81 2.58 3.41 held", "Si 5.38 4.89 3.86", "O 1.29 -0.49 3.90", "O 5.24 0.63 4.86", "O 5.19 4.25 5.34", "O 4.21 -1.15 6.53", "Si 4.84 0.33 6.42", "O 3.72 1.40 6.93", "Si 5.96 4.34 6.77", "O 7.46 3.70 6.68", "O 0.71 -0.47 7.29", "Si 3.49 -2.32 7.39", "O 6.16 0.48 7.37", "Si 3.66 2.72 7.89", "O 5.08 3.48 7.82", "O 3.28 -1.92 8.97", "O 3.39 2.35 9.46", "Si 3.72 -2.84 10.31", "O 2.85 -4.25 10.09", "O 5.33 -3.11 10.32", "C 3.21 -2.11 11.93", "C 3.49 -3.08 13.09", "C 2.94 -2.56 14.43", "C 3.24 -3.48 15.61", "C 2.69 -2.95 16.93", "C 3.02 -3.84 18.13", "C 2.47 -3.30 19.45", "C 2.81 -4.19 20.65", "H 3.33 -5.10 10.28", "H 5.81 -3.65 9.66", "H 2.13 -1.89 11.88", "H 3.72 -1.15 12.09", "H 3.04 -4.08 12.89", "H 4.58 -3.26 13.19", "H 3.37 -1.56 14.62", "H 1.85 -2.42 14.33", "H 4.34 -3.62 15.70", "H 2.82 -4.49 15.41", "H 3.10 -1.93 17.11", "H 1.59 -2.83 16.85", "H 4.11 -3.96 18.21", "H 2.61 -4.86 17.95", "H 1.37 -3.20 19.37", "H 2.86 -2.28 19.62", "H 2.40 -3.79 21.59", "H 3.91 -4.27 20.78", "H 2.41 -5.21 20.52", "Si 4.37 1.82 10.72", "O 4.79 0.27 10.48", "O 5.69 2.83 10.73", "C 3.45 2.05 12.31", "C 4.24 1.64 13.56", "C 3.43 1.81 14.84", "C 4.15 1.35 16.10", "C 3.30 1.47 17.36", "C 3.99 0.98 18.63", "C 3.12 1.10 19.88", "C 3.82 0.61 21.15", "H 5.62 -0.04 10.06", "H 6.58 2.48 10.45", "H 2.51 1.47 12.25", "H 3.15 3.11 12.39", "H 4.56 0.59 13.47", "H 5.17 2.24 13.63", "H 3.13 2.87 14.95", "H 2.48 1.24 14.74", "H 5.09 1.93 16.23", "H 4.47 0.29 15.98", "H 2.99 2.53 17.50", "H 2.35 0.91 17.22", "H 4.93 1.55 18.78", "H 4.29 -0.08 18.50", "H 2.18 0.54 19.73", "H 2.82 2.16 20.01", "H 3.18 0.71 22.04", "H 4.75 1.17 21.33", "H 4.10 -0.46 21.06"]}, "run_times": ["rev-vdW-DF2 relaxation of a molecule in VASP, with the learned potential PET-MAD-S choosing the steps (32 atoms): 605 s on 32 vCPUs (AMD EPYC).", "single points of a molecule in VASP, in rev-vdW-DF2, optB88-vdW, BEEF-vdW (32 atoms): 441 s on 32 vCPUs (AMD EPYC).", "single points of a molecule in VASP, in r²SCAN+rVV10 (32 atoms): 290 s on 32 vCPUs (AMD EPYC).", "rev-vdW-DF2 relaxation of a molecule in VASP, with the learned potential PET-MAD-S choosing the steps (3 atoms): 206 s on 8 vCPUs (AMD EPYC).", "single points of a molecule in VASP, in rev-vdW-DF2, optB88-vdW, BEEF-vdW (3 atoms): 410 s on 8 vCPUs (AMD EPYC).", "single points of a molecule in VASP, in r²SCAN+rVV10 (3 atoms): 295 s on 8 vCPUs (AMD EPYC).", "search over packings with the learned potential PET-MAD-S and D3 (86 atoms): 943 s on 32 vCPUs (AMD EPYC).", "rev-vdW-DF2 relaxation in VASP, with the learned potential PET-MAD-S choosing the steps, 7 runs (57 to 86 atoms): 900 to 4,154 s each on 32 vCPUs (AMD EPYC).", "rev-vdW-DF2 relaxation in VASP, with the learned potential PET-MAD-S choosing the steps, 3 runs (28 atoms): 519 to 1,273 s each on 16 vCPUs (AMD EPYC).", "single points in VASP, in rev-vdW-DF2, optB88-vdW, BEEF-vdW, 2 runs (57 to 86 atoms): 610 to 657 s each on 32 vCPUs (AMD EPYC).", "single points in VASP, in r²SCAN+rVV10, 3 runs (28 to 86 atoms): 557 to 1,442 s each on 32 vCPUs (AMD EPYC).", "single points in VASP, in rev-vdW-DF2, with spin, 2 runs (57 to 86 atoms): 440 to 480 s each on 32 vCPUs (AMD EPYC).", "single points in VASP, in rev-vdW-DF2, optB88-vdW, BEEF-vdW (28 atoms): 668 s on 16 vCPUs (AMD EPYC).", "search over packings with the learned potential PET-MAD-S and D3 (57 atoms): 594 s on 16 vCPUs (AMD EPYC)."]}